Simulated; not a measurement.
{"property": "local vibrational modes of a defect", "host": "4H-SiC", "formula": "SiC", "defect": "an interstitial C paired with an interstitial O", "symbol": "C_i–O_i", "charge": "+2", "space_group_of_the_host": "P6_3mc", "series": ["Local modes of an interstitial C paired with another defect, in 4H-SiC", "Local modes of C_i–O_i in 4H-SiC, by charge", "Local modes of C_i–O_i(+2) across hosts"], "method": "Every value is calculated by DFT, and not measured, in the plane-wave PAW program VASP 6.6.1, and is in the meta-GGA r²SCAN unless it's under another method's name. The cell has 96 sites, on the lattice of r²SCAN in our DFT code, with one mean-value k-point, a cutoff of 500 eV and the PAW files C_GW_new, O_GW_new and Si. Its charge has a uniform background, and its forces no correction for that. Each run began with a rough one in PBEsol, from neutral atoms, whose mismatch in charge can set off a BRMIX warning there. The form and spin that it starts from were the lowest at this charge in HSE06, in a search of many sites, shapes and spins in our DFT code, on an earlier build, in which this charge is stable for some Fermi levels. That leaves out states whose carrier spreads into the host's bands. Such a search misses a lower form in about 4% of cases. r²SCAN relaxed that start, and moved each light atom (C#1 and O#2) by ±0.02 Å along three axes. The other force constants began as the perfect supercell's in r²SCAN, with guessed springs for new bonds. Those that a local mode needs were then calculated, by further moves along it, until at least 95% of it lay along calculated moves. That analysis is by our own code. To compare methods, the screened hybrid HSE06 and the GGAs PBEsol and RPBE were each set to relax the defect in that cell, and to move it there along the highest of those modes, up to three (only the highest of a degenerate set), allowing for a small change in their shape. All keep that one lattice. Each method's own would change its values. There is no dispersion term, spin–orbit coupling, temperature or zero-point expansion of the lattice.", "lab_check": "For modes of heavier atoms, r²SCAN passed a check against 45 measured lines in semiconductors, with none in an oxide. It found no mode for one. Its harmonic values of the rest were 2.0% off on average and 9% at worst, and its changes between defects in one host were 8% off, with the right sign in 269 of the 270 that were over 3%. HSE06 was about 2% off, and PBEsol and RPBE 3 to 4% too low. Over both H and heavier atoms, 45 isotope shifts were 4.6% off. Most of the measured lines were read in abstracts, reviews and tables, and no mode in a gap of the host's bands was among them.", "known_error": "In 95 defects in oxides, nitrides and other crystals with wide gaps, a cell of about twice this size changed local modes by 0.5% on average and 2.6% at most, but for one that relaxed otherwise. A 2×2×2 k-mesh changed those of about 120 defects by 0.2% on average and 3% at most. Harder PAW files at 950 eV changed 115 defects' modes by 0.5% on average and 7% at most. Moving every atom changed three defects' by at most 0.2%. A mode near a band's edge can count as local in one cell and not in another, and one can be missed if it's weakly localised, above all in a gap, or if it lies mostly on a displaced neighbour. Under 1,000 cm⁻¹ HSE06's values, which come from its forces, are now and then rough. ", "definitions": "A local mode here lies outside the perfect crystal's phonon bands (over 1% above their top, or in a gap and 2.5% clear of them), and has at least 30% of its kinetic energy on the light atoms and their neighbours. The defect's other atoms may have modes of their own, which are given apart, and only where they were calculated and lie over 2% above the bands. The point group is that of the atoms within about 3 Å of the defect, to 0.05 Å. Modes that it makes degenerate are given as one, at their mean, since the cell's shape and its k-points can split them, and can lower the point group too. Wavenumbers are harmonic unless they're called anharmonic, and are for each element's commonest isotope. Whether a mode shows in infrared absorption or Raman scattering isn't calculated. A light atom's force constants and own wavenumbers are with every other atom held, along its three principal axes, and aren't lines of a spectrum. Its quartiles are those of the wavenumbers among which its kinetic energy along that axis is shared once all atoms move. Inside the host's bands these are rough, since they rest mostly on the perfect crystal's force constants, and are no sharp lines. A small v is a vacancy.", "notes": ["The partly guessed force constants suggest a further mode above the host's bands, on the defect's other atoms. It wasn't calculated, and may be false."], "structure_in_r²SCAN": {"shape": "One C lies between the sites, with 2 C at 1.39 to 1.43 Å and 1 Si at 1.75 Å. One O lies 0.84 Å from a 4-fold site of C, with 1 C at 1.46 Å and 2 Si at 1.67 to 1.73 Å. Those two atoms are 2.17 Å apart. Of the host's other atoms, these have drawn apart: Si–C from 1.89 to 2.80 Å and Si–C from 1.90 to 2.93 Å.", "point_group": "Cs", "atoms_Å": {"C#1": "0.000 0.000 0.000", "O#2": "0.000 0.623 -2.079", "C#3": "0.005 -0.459 1.308", "C#4": "0.006 1.221 -0.746", "Si#5": "0.003 1.102 -3.677", "Si#6": "-0.002 -0.991 -1.443", "Si#7": "-1.626 0.362 1.843", "C#8": "-3.049 -0.597 1.084", "C#9": "1.647 -1.640 -1.569"}, "largest_force_left_eV/Å": 0.005}, "electrons_in_r²SCAN": {"net_spin_μB": 0, "least_gap_within_one_spin_at_the_k_point_eV": 1.74, "energies_of_other_net_spins_above_it_unrelaxed_eV": {"2 μB": 1.51}}, "top_of_the_host's_phonon_bands_in_r²SCAN": "956 cm⁻¹, from the force constants of a perfect cell of 160 sites. Those lack the long-range field of the longest longitudinal optical waves, which may lie higher, or in a gap. Without that field a gap among the optical bands can also close, and a mode in it then isn't listed.", "local_modes": [{"r²SCAN_wavenumber_cm⁻¹": 1514, "degeneracy": 1, "lies": "58% above the host's phonon bands", "motion": "It mainly stretches C#3–C#1.", "shares_of_its_kinetic_energy": {"C#1": 0.67, "C#3": 0.28}, "moves_for_a_longest_of_1": {"C#1": "0.00 0.22 -0.97", "O#2": "0.00 -0.06 0.11", "C#3": "0.01 -0.22 0.61", "C#4": "0.00 -0.07 0.13", "Si#6": "0.00 0.05 0.06"}, "changes_of_bonds_with_those_moves": {"C#1–C#3": 1.64, "C#1–C#4": -0.83, "C#1–Si#6": -0.76, "O#2–Si#5": 0.14, "O#2–Si#6": -0.13}, "direction_of_C#1's_move": "13° from the c axis", "isotopes_in_r²SCAN": [{"change": "¹³C in place of ¹²C at C#1", "wavenumber_cm⁻¹": 1474, "shift_cm⁻¹": -39.5}, {"change": "¹³C in place of ¹²C at C#3", "wavenumber_cm⁻¹": 1498, "shift_cm⁻¹": -16.1}], "by_method_cm⁻¹": {"r²SCAN": 1514, "HSE06": 1534, "PBEsol": 1503, "RPBE": 1494, "r²SCAN with harder PAW files at 950 eV": 1516}, "methods'_range_as_%_of_their_mean": 2.6}, {"r²SCAN_wavenumber_cm⁻¹": 1103, "degeneracy": 1, "lies": "15% above the host's phonon bands", "shares_of_its_kinetic_energy": {"C#1": 0.46, "C#4": 0.41, "O#2": 0.04, "Si#6": 0.04, "C#3": 0.02}, "moves_for_a_longest_of_1": {"C#1": "-0.01 -0.97 -0.23", "O#2": "0.00 -0.10 -0.25", "C#3": "0.00 0.11 0.18", "C#4": "0.02 0.94 -0.08", "Si#6": "0.01 0.08 0.16"}, "changes_of_bonds_with_those_moves": {"C#1–C#4": 1.55, "C#1–Si#6": -0.92, "O#2–C#4": 0.57, "O#2–Si#5": -0.24}, "direction_of_C#1's_move": "77° from the c axis", "isotopes_in_r²SCAN": [{"change": "¹³C in place of ¹²C at C#1", "wavenumber_cm⁻¹": 1085, "shift_cm⁻¹": -18.4}, {"change": "¹⁸O in place of ¹⁶O at O#2", "wavenumber_cm⁻¹": 1101, "shift_cm⁻¹": -1.8}, {"change": "¹³C in place of ¹²C at C#4", "wavenumber_cm⁻¹": 1086, "shift_cm⁻¹": -16.6}], "by_method_cm⁻¹": {"r²SCAN": 1103, "HSE06": 1122, "PBEsol": 1088, "RPBE": 1085, "r²SCAN with harder PAW files at 950 eV": 1104}, "methods'_range_as_%_of_their_mean": 3.4}, {"r²SCAN_wavenumber_cm⁻¹": 1052, "degeneracy": 1, "lies": "10% above the host's phonon bands", "shares_of_its_kinetic_energy": {"O#2": 0.68, "C#4": 0.1, "Si#5": 0.06, "C#1": 0.04, "C#3": 0.03}, "moves_for_a_longest_of_1": {"C#1": "0.00 0.27 0.09", "O#2": "0.00 0.15 -0.99", "C#3": "0.00 -0.09 0.20", "C#4": "0.00 -0.06 0.45", "Si#5": "0.00 -0.10 0.20", "Si#6": "0.00 -0.13 0.00"}, "changes_of_bonds_with_those_moves": {"C#1–C#3": 0.23, "C#1–C#4": -0.46, "C#1–Si#6": 0.29, "O#2–C#4": 1.23, "O#2–Si#5": -1.21, "O#2–Si#6": 0.62}, "direction_of_O#2's_move": "8° from the c axis", "isotopes_in_r²SCAN": [{"change": "¹³C in place of ¹²C at C#1", "wavenumber_cm⁻¹": 1049, "shift_cm⁻¹": -2.4}, {"change": "¹⁸O in place of ¹⁶O at O#2", "wavenumber_cm⁻¹": 1012, "shift_cm⁻¹": -39.5}], "by_method_cm⁻¹": {"r²SCAN": 1052, "HSE06": 1087, "PBEsol": 1043, "RPBE": 1032, "r²SCAN with harder PAW files at 950 eV": 1051}, "methods'_range_as_%_of_their_mean": 5.2}, {"r²SCAN_wavenumber_cm⁻¹": 710, "degeneracy": 1, "lies": "in the gap between the host's phonon bands, from 627 to 740 cm⁻¹", "motion": "It's mostly a motion of other atoms, with under a tenth of its kinetic energy on C#1 and O#2.", "shares_of_its_kinetic_energy": {"C#3": 0.48, "C#8": 0.06, "Si#6": 0.03, "C#4": 0.02}, "moves_for_a_longest_of_1": {"C#1": "-0.08 0.08 0.08", "O#2": "0.00 0.03 0.06", "C#3": "0.28 0.85 0.45", "C#4": "0.22 -0.03 -0.02", "Si#6": "0.08 -0.05 -0.12", "Si#7": "0.02 -0.09 -0.02", "C#8": "0.30 -0.16 -0.08", "C#9": "0.14 0.07 0.06"}, "changes_of_bonds_with_those_moves": {"C#1–Si#6": 0.24}, "isotopes_in_r²SCAN": [{"change": "¹³C in place of ¹²C at C#3", "wavenumber_cm⁻¹": 697, "shift_cm⁻¹": -12.3}]}, {"r²SCAN_wavenumber_cm⁻¹": 702, "degeneracy": 1, "lies": "in the gap between the host's phonon bands, from 627 to 740 cm⁻¹", "motion": "It's mostly a motion of other atoms, with under a tenth of its kinetic energy on C#1 and O#2.", "shares_of_its_kinetic_energy": {"C#3": 0.38, "Si#7": 0.08, "C#9": 0.07, "C#4": 0.06, "Si#6": 0.03}, "moves_for_a_longest_of_1": {"C#1": "0.18 0.05 0.05", "C#3": "-0.77 0.56 0.30", "C#4": "-0.38 -0.02 -0.01", "Si#6": "-0.16 -0.02 -0.08", "Si#7": "0.22 -0.13 -0.14", "C#8": "-0.09 -0.03 -0.06", "C#9": "-0.11 -0.24 -0.34"}, "changes_of_bonds_with_those_moves": {"C#1–Si#6": 0.15}, "isotopes_in_r²SCAN": [{"change": "¹³C in place of ¹²C at C#3", "wavenumber_cm⁻¹": 688, "shift_cm⁻¹": -14.2}]}, {"r²SCAN_wavenumber_cm⁻¹": 661, "degeneracy": 1, "lies": "in the gap between the host's phonon bands, from 627 to 740 cm⁻¹", "shares_of_its_kinetic_energy": {"O#2": 0.29, "Si#6": 0.22, "Si#5": 0.06, "C#4": 0.05}, "moves_for_a_longest_of_1": {"C#1": "0.01 -0.04 -0.16", "O#2": "0.00 0.96 0.28", "C#3": "0.00 -0.10 -0.18", "C#4": "-0.02 0.30 0.38", "Si#5": "0.01 -0.06 -0.33", "Si#6": "0.00 -0.64 0.17", "Si#7": "-0.02 -0.02 0.10", "C#9": "0.21 -0.11 -0.10"}, "changes_of_bonds_with_those_moves": {"O#2–C#4": -0.18, "O#2–Si#5": 0.29, "O#2–Si#6": 1.45}, "direction_of_O#2's_move": "74° from the c axis", "isotopes_in_r²SCAN": [{"change": "¹⁸O in place of ¹⁶O at O#2", "wavenumber_cm⁻¹": 651, "shift_cm⁻¹": -10.0}, {"change": "³⁰Si in place of ²⁸Si at Si#6", "wavenumber_cm⁻¹": 656, "shift_cm⁻¹": -4.8}]}], "light_atoms_in_r²SCAN": [{"atom": "C#1", "neighbours_Å": {"C#3": 1.386, "C#4": 1.431, "Si#6": 1.75}, "principal_axes": [{"axis": "0.00 -0.17 0.99", "force_constant_eV/Å²": 73.7, "own_wavenumber_cm⁻¹": 1292, "quartiles_cm⁻¹": [900, 1510, 1510]}, {"axis": "0.01 0.99 0.17", "force_constant_eV/Å²": 35.6, "own_wavenumber_cm⁻¹": 898, "quartiles_cm⁻¹": [560, 1050, 1100]}, {"axis": "1.00 -0.01 -0.01", "force_constant_eV/Å²": 14.5, "own_wavenumber_cm⁻¹": 574, "quartiles_cm⁻¹": [530, 570, 580]}]}, {"atom": "O#2", "neighbours_Å": {"C#4": 1.462, "Si#5": 1.668, "Si#6": 1.735}, "principal_axes": [{"axis": "0.00 -0.23 0.97", "force_constant_eV/Å²": 54.4, "own_wavenumber_cm⁻¹": 961, "quartiles_cm⁻¹": [920, 1050, 1050]}, {"axis": "0.00 0.97 0.23", "force_constant_eV/Å²": 26.5, "own_wavenumber_cm⁻¹": 671, "quartiles_cm⁻¹": [460, 660, 830]}, {"axis": "1.00 0.00 0.00", "force_constant_eV/Å²": 5.56, "own_wavenumber_cm⁻¹": 307, "quartiles_cm⁻¹": [230, 260, 350]}]}], "bonds_by_method_Å": {"mean from C#1 to C#3 and C#4": {"r²SCAN": 1.409, "HSE06": 1.406, "PBEsol": 1.41, "RPBE": 1.414, "r²SCAN with harder PAW files at 950 eV": 1.407}, "O#2–C#4": {"r²SCAN": 1.462, "HSE06": 1.444, "PBEsol": 1.45, "RPBE": 1.464, "r²SCAN with harder PAW files at 950 eV": 1.46}}, "host_crystal": {"primitive_cell_Å": ["3.0779 0.0000 0.0000", "-1.5390 2.6655 0.0000", "0.0000 0.0000 10.0772"], "supercell_matrices": {"96 sites": [[4, 2, 0], [-2, 2, 0], [1, 2, 1]]}}, "run_times": ["r²SCAN relaxation, force constants and local modes, in VASP, in the small cell (98 atoms): 5,773 s on 16 vCPUs (AMD EPYC).", "HSE06 relaxation and displacements, in VASP, in the small cell (98 atoms): 1,476 s on 32 vCPUs (Intel Xeon).", "PBEsol relaxation and displacements, in VASP, in the small cell (98 atoms): 425 s on 16 vCPUs (AMD EPYC).", "RPBE relaxation and displacements, in VASP, in the small cell (98 atoms): 395 s on 16 vCPUs (AMD EPYC).", "r²SCAN relaxation and displacements, in VASP, in the small cell, with harder PAW files at 950 eV (98 atoms): 8,381 s on 16 vCPUs (AMD EPYC).", "r²SCAN single point at another spin, in VASP, in the small cell (98 atoms): 183 s on 16 vCPUs (AMD EPYC)."]}